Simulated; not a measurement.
{"property": "local vibrational modes of a defect", "host": "wurtzite AlN", "formula": "AlN", "defect": "N on a site of Al", "symbol": "N_Al", "charge": "0", "space_group_of_the_host": "P6_3mc", "series": ["Local modes of an atom on a site of Al in wurtzite AlN", "Local modes of N_Al in wurtzite AlN, by charge", "Local modes of N_Al(0) across hosts"], "method": "Every value is calculated by DFT, and not measured, in the plane-wave PAW program VASP 6.6.1, and is in the meta-GGA r²SCAN unless it's under another method's name. The cell has 72 sites, on the lattice of r²SCAN in our DFT code, with one mean-value k-point, a cutoff of 500 eV and the PAW files Al and N_GW_new. Each run began with a rough one in PBEsol. The form and spin that it starts from were the lowest at this charge in HSE06, in a search of many sites, shapes and spins in our DFT code, in which this charge is stable for some Fermi levels. That leaves out states whose carrier spreads into the host's bands. Such a search misses a lower form in about 4% of cases. r²SCAN relaxed that start, and moved the light atom (N#1) by ±0.02 Å along three axes. The other force constants began as the perfect supercell's in r²SCAN, with guessed springs for new bonds. Those that a local mode needs were then calculated, by further moves along it, until at least 95% of it lay along calculated moves. That analysis is by our own code. To compare methods, the screened hybrid HSE06 and the GGAs PBEsol and RPBE were each set to relax the defect in that cell, and to move one light atom there along its stiffest axis. All keep that one lattice. Each method's own would change its values. There is no dispersion term, spin–orbit coupling, temperature or zero-point expansion of the lattice.", "lab_check": "For modes of heavier atoms, r²SCAN passed a check against 45 measured lines in semiconductors, with none in an oxide. It found no mode for one. Its harmonic values of the rest were 2.0% off on average and 9% at worst, and its changes between defects in one host were 8% off, with the right sign in 269 of the 270 that were over 3%. HSE06 was about 2% off, and PBEsol and RPBE 3 to 4% too low. Over both H and heavier atoms, 45 isotope shifts were 4.6% off. Most of the measured lines were read in abstracts, reviews and tables, and no mode in a gap of the host's bands was among them.", "known_error": "In 95 defects in oxides, nitrides and other crystals with wide gaps, a cell of about twice this size changed local modes by 0.5% on average and 2.6% at most, but for one that relaxed otherwise. A 2×2×2 k-mesh changed those of about 120 defects by 0.2% on average and 3% at most. Harder PAW files at 950 eV changed 115 defects' modes by 0.5% on average and 7% at most. Moving every atom changed three defects' by at most 0.2%. A mode near a band's edge can count as local in one cell and not in another, and one can be missed if it's weakly localised, above all in a gap, or if it lies mostly on a displaced neighbour. Under 1,000 cm⁻¹ HSE06's values, which come from its forces, are now and then rough. ", "definitions": "A local mode here lies outside the perfect crystal's phonon bands (over 1% above their top, or in a gap and 2.5% clear of them), and has at least 30% of its kinetic energy on the light atoms and their neighbours. The defect's other atoms may have modes of their own, which are given apart, and only where they were calculated and lie over 2% above the bands. The point group is that of the atoms within about 3 Å of the defect, to 0.05 Å. Modes that it makes degenerate are given as one, at their mean, since the cell's shape and its k-points can split them, and can lower the point group too. Wavenumbers are harmonic unless they're called anharmonic, and are for each element's commonest isotope. Whether a mode shows in infrared absorption or Raman scattering isn't calculated. A light atom's force constants and own wavenumbers are with every other atom held, along its three principal axes, and aren't lines of a spectrum. Its quartiles are those of the wavenumbers among which its kinetic energy along that axis is shared once all atoms move. Inside the host's bands these are rough, since they rest mostly on the perfect crystal's force constants, and are no sharp lines. A small v is a vacancy.", "structure_in_r²SCAN": {"shape": "One N lies 0.96 Å from a 4-fold site of Al, with 3 N at 1.54 to 1.58 Å.", "point_group": "Cs", "atoms_Å": {"N#1": "0.000 0.000 0.000", "N#2": "-0.641 -0.371 1.348", "N#3": "-0.713 1.154 -0.809", "N#4": "0.647 -1.193 -0.810"}, "largest_force_left_eV/Å": 0.009}, "electrons_in_r²SCAN": {"net_spin_μB": 0, "least_gap_within_one_spin_at_the_k_point_eV": 2.76, "energies_of_other_net_spins_above_it_unrelaxed_eV": {"2 μB": 2.59}}, "top_of_the_host's_phonon_bands_in_r²SCAN": "898 cm⁻¹, from the force constants of a perfect cell of 160 sites. Those lack the long-range field of the longest longitudinal optical waves, which may lie higher, or in a gap. Without that field a gap among the optical bands can also close, and a mode in it then isn't listed.", "local_modes": "In r²SCAN none was found about N#1, whose motion is shared among the host's own modes, or only weakly localised.", "light_atoms_in_r²SCAN": [{"atom": "N#1", "neighbours_Å": {"N#2": 1.538, "N#3": 1.579, "N#4": 1.58}, "principal_axes": [{"axis": "-0.48 -0.29 0.82", "force_constant_eV/Å²": 19.3, "own_wavenumber_cm⁻¹": 612, "quartiles_cm⁻¹": [490, 540, 770]}, {"axis": "-0.72 -0.40 -0.57", "force_constant_eV/Å²": 17.3, "own_wavenumber_cm⁻¹": 579, "quartiles_cm⁻¹": [530, 560, 660]}, {"axis": "-0.50 0.87 0.02", "force_constant_eV/Å²": 15.9, "own_wavenumber_cm⁻¹": 555, "quartiles_cm⁻¹": [450, 500, 690]}]}], "own_wavenumber_of_N#1_along_its_stiffest_axis": {"by_method_cm⁻¹": {"r²SCAN": 612, "HSE06": 706, "PBEsol": 648, "RPBE": 614}, "methods'_range_as_%_of_their_mean": 14.6}, "bonds_by_method_Å": {"mean from N#1 to N#2, N#3 and N#4": {"r²SCAN": 1.566, "HSE06": 1.529, "PBEsol": 1.535, "RPBE": 1.559}}, "host_crystal": {"primitive_cell_Å": ["3.1071 0.0000 0.0000", "-1.5536 2.6908 0.0000", "0.0000 0.0000 4.9789"], "supercell_matrices": {"72 sites": [[-3, -1, -1], [3, 1, -1], [0, -3, 1]]}}, "run_times": ["r²SCAN relaxation, force constants and local modes, in VASP, in the small cell (72 atoms): 1,358 s on 16 vCPUs (AMD EPYC).", "HSE06 relaxation and displacements, in VASP, in the small cell (72 atoms): 596 s on 16 vCPUs (AMD EPYC).", "PBEsol relaxation and displacements, in VASP, in the small cell (72 atoms): 181 s on 16 vCPUs (AMD EPYC).", "RPBE relaxation and displacements, in VASP, in the small cell (72 atoms): 132 s on 16 vCPUs (AMD EPYC).", "r²SCAN single point at another spin, in VASP, in the small cell (72 atoms): 134 s on 16 vCPUs (AMD EPYC)."]}